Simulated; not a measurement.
{"subject": "Segregation of Cd to the (10-11)[1-210] symmetric tilt boundary of Ti (hcp)", "series": ["Guests at the (10-11)[1-210] symmetric tilt boundary of Ti (hcp), in which the guest changes", "Cd at the grain boundaries of Ti (hcp), in which the boundary changes", "Cd at the (10-11)[1-210] symmetric tilt boundary of hcp metals, in which the host changes"], "method": "Plane-wave PAW r²SCAN, at a cutoff of 390 eV, with no spin–orbit coupling, zero-point energy or entropy. The periodic cell has 120 sites and one guest for every 0.78 nm² of the boundary, 9.0 Å from its images. Its size is fixed, and its second boundary, whose atoms are held, is 13.5 Å away. The learned potential PET-MAD proposed forms at the boundary from 19 starts. r²SCAN relaxed 4 of those forms, mostly the likeliest to be lowest. The perfect crystal, in a cell of 96 sites, was searched likewise. The starts had the guest both on sites and in holes, and an atom that it replaces goes to the perfect crystal. A guest beside a vacancy wasn't tried, and a large one may lie lower there. Relaxations ran to 0.015 eV/Å, looser than the program's default, on 5 k-points with a Gaussian smearing of 0.25 eV. Each energy is a single point on 25 k-points, at a smearing of 0.15 eV, with a search for lower electronic states, extrapolated to no smearing. In those the program solves a few k-points and interpolates to the rest, which isn't its default, and the search's trials take a coarser mesh. The other cells' meshes are about as dense. The other methods are such single points on r²SCAN's lowest structures, scaled to their own volume of Ti: PBEsol (330 eV, lengths × 0.9884) and RPBE (330 eV, lengths × 1.0113). Neighbours are an element's atoms up to 1.25 times as far as its nearest. A Bader charge is left out where the program warned that the basins are ill-defined. A segregation energy is a form's energy less that of the guest's lowest form in the perfect crystal, so a negative one means that the boundary binds it. Whether the guest would dissolve or precipitate isn't tested.", "known_errors": "In our tests on 14 cases in metals, twice the area moved the lowest segregation energy by 0.04 eV on average (6% of the mean size, and at most 0.20 eV), and the change in the work of separation by 0.05 eV on average (5% of the mean size, and at most 0.39 eV). Harder searches on other potentials found a form over 0.05 eV lower, in the bulk or at the boundary, in none of 40 random cases, and on the faces in 1 of 40.", "lab_check": "This sort missed its lab check, of segregation energies in metals. Differences between guests' enthalpies in one metal were off by 0.43 eV, or 139% of their measured size. The median of three of our higher-energy boundaries stood for a polycrystal. Ours is the lowest site's energy at 0 K, while a measurement is made hot, and averages over many sites.", "clean_boundary": {"method": "r²SCAN", "crystal": "hcp", "disorientation_deg": 57.44, "energy_J_m2": 0.133, "excess_volume_A": 0.09, "work_of_separation_J_m2": 3.79, "roomiest_hole_radius_A": 2.05, "roomiest_hole_radius_in_the_bulk_A": 2.05, "repeat_in_coincidence_cells": 1, "found_by": "A search of 2,821 trials on interatomic potentials, ranked by the learned PET-MAD, varied the grains' slide, the boundary's number of atoms and its repeat, at the crystal's composition. r²SCAN relaxed the lowest candidates, and this is the lowest of those that ended soundly, or the simplest that ties with it."}, "in_the_perfect_crystal": [{"form": "in place of Ti", "r²SCAN": {"site_without_the_guest": {"neighbours": "12 Ti at a mean 2.91 Å", "Voronoi_volume_A3": 17.3}, "guest_to_neighbours_A": {"Ti": [2.91, 2.91, 2.91, 2.91, 2.91, 2.91, 2.96, 2.96, 2.96, 2.96, 2.96, 2.96]}, "guest_Voronoi_volume_A3": 17.8, "largest_move_of_the_host_A": 0.05, "guest_Hirshfeld_moment_muB": 0.0}, "PBEsol": {"guest_Hirshfeld_moment_muB": 0.0}, "RPBE": {"guest_Hirshfeld_moment_muB": 0.0}}], "at_the_boundary": [{"form": "in place of Ti, 2.1 Å from the plane", "such_places_per_nm2": 12.88, "r²SCAN": {"site_without_the_guest": {"neighbours": "12 Ti at a mean 2.91 Å", "Voronoi_volume_A3": 17.4}, "guest_to_neighbours_A": {"Ti": [2.82, 2.91, 2.91, 2.92, 2.94, 2.95, 2.96, 2.97, 2.97, 2.97, 3.01, 3.01]}, "guest_Voronoi_volume_A3": 18.0, "largest_move_of_the_host_A": 0.08, "guest_Hirshfeld_moment_muB": 0.0, "segregation_energy_eV": -0.11}, "PBEsol": {"guest_Hirshfeld_moment_muB": 0.0}, "RPBE": {"guest_Hirshfeld_moment_muB": 0.0}}, {"form": "in place of Ti, on the plane (the roomiest site)", "such_places_per_nm2": 6.44, "r²SCAN": {"site_without_the_guest": {"neighbours": "13 Ti at a mean 2.98 Å", "Voronoi_volume_A3": 18.2}, "guest_to_neighbours_A": {"Ti": [2.91, 2.91, 2.91, 2.98, 2.98, 3.02, 3.03, 3.03, 3.03, 3.09, 3.1, 3.1, 3.1]}, "guest_Voronoi_volume_A3": 18.7, "largest_move_of_the_host_A": 0.09, "guest_Hirshfeld_moment_muB": 0.0, "segregation_energy_eV": -0.08}}, {"form": "in place of Ti, on the plane (the tightest site)", "such_places_per_nm2": 6.44, "r²SCAN": {"site_without_the_guest": {"neighbours": "11 Ti at a mean 2.85 Å", "Voronoi_volume_A3": 16.8}, "guest_to_neighbours_A": {"Ti": [2.76, 2.76, 2.79, 2.91, 2.91, 2.91, 2.91, 2.92, 2.92, 2.95, 2.95]}, "guest_Voronoi_volume_A3": 17.3, "largest_move_of_the_host_A": 0.07, "guest_Hirshfeld_moment_muB": 0.0, "segregation_energy_eV": 0.06}}, {"form": "in place of Ti, 2.4 Å from the plane", "such_places_per_nm2": 12.88, "r²SCAN": {"site_without_the_guest": {"neighbours": "12 Ti at a mean 2.92 Å", "Voronoi_volume_A3": 17.6}, "guest_to_neighbours_A": {"Ti": [2.81, 2.84, 2.91, 2.91, 2.94, 2.94, 2.95, 2.95, 2.96, 2.96, 3.08, 3.08]}, "guest_Voronoi_volume_A3": 18.0, "largest_move_of_the_host_A": 0.08, "guest_Hirshfeld_moment_muB": 0.0, "segregation_energy_eV": 0.17}}], "lowest_form": {"segregation_energy_eV": {"r²SCAN": -0.11, "PBEsol": -0.1, "RPBE": -0.1}, "agreement": "The methods agree on the sign. In r²SCAN, PBEsol and RPBE the boundary binds the guest. They span 0.01 eV, or 9% of the largest."}, "cohesion": {"method": "The cell is parted at the weakest cut that was found for the clean boundary (others may be as weak) by 13 Å of vacuum, with a dipole correction, and relaxed. The change in the work of separation is the guest's energy on the faces less that in its lowest form at the boundary (Rice and Wang's measure), so a positive one strengthens it and a negative one embrittles it. This is ideal brittle parting, with no plasticity, and it matters only as far as the guest gathers there. r²SCAN relaxed 3 of the potential's forms on the faces.", "lab_check": "This sort passed its lab check, of the sign of a guest's effect on cohesion in metals. Most of those measurements are loose, and the size of the change is unchecked.", "doubts": ["Some of these results are doubtful; see the notes after them."], "with_the_guest_in_its_lowest_form_on_or_just_under_either_face": {"form": "in place of Ti, 0.3 Å beyond the outermost plane of a face", "r²SCAN": {"site_without_the_guest": {"neighbours": "8 Ti at a mean 2.87 Å"}, "guest_to_neighbours_A": {"Ti": [2.85, 2.95, 2.95, 2.96, 2.96, 3.01, 3.06, 3.06]}, "largest_move_of_the_host_A": 0.1, "guest_Hirshfeld_moment_muB": 0.07, "change_in_work_function_eV": 0.09, "segregation_energy_eV": -0.93}, "PBEsol": {"guest_Hirshfeld_moment_muB": 0.03}, "RPBE": {"guest_Hirshfeld_moment_muB": 0.07}, "change_in_work_of_separation_eV_per_guest": {"r²SCAN": -0.82, "PBEsol": -0.88, "RPBE": -0.94}, "at_this_coverage": {"r²SCAN": {"J_m2": -0.17, "percent_of_the_clean_work": -4.5}}, "agreement": "The methods agree on the sign. In r²SCAN, PBEsol and RPBE it lowers the work of separation of the boundary. They span 0.12 eV, or 13% of the largest."}, "with_the_guest_left_where_that_cut_finds_it": "the same form", "notes_on_the_results": {"doubts": ["In r²SCAN, PBEsol and RPBE, on the faces, the cell without the guest is magnetic, which may be an artefact."]}}, "structure": {"about": "The lowest form at the boundary, relaxed in r²SCAN, in Å, from the guest outwards. The boundary is normal to z.", "cell": [[7.339, -5.289, 0.0], [7.339, 5.289, 0.0], [0.0, 0.0, 26.941]], "atoms": "Cd 0.00 0.00 0.00; Ti 0.00 -2.80 -0.35; Ti 1.46 1.34 2.12; Ti -1.46 1.34 2.13; Ti 0.00 1.29 -2.62; Ti 2.94 0.00 -0.06; Ti -2.94 0.00 -0.06; Ti -1.49 2.54 -0.34; Ti 1.49 2.54 -0.34; Ti -1.52 -1.18 -2.26; Ti 1.52 -1.18 -2.27; Ti -1.47 -1.50 2.16; Ti 1.47 -1.50 2.16; Ti -2.95 -2.80 -0.37; Ti 2.95 -2.80 -0.37; Ti -2.95 1.32 -2.62; Ti 2.95 1.32 -2.62; Ti 0.00 0.06 4.22; Ti 0.00 3.79 2.08; Ti 0.00 -3.95 2.05; Ti 0.00 4.05 -2.22; Ti -1.45 -4.00 -2.59; Ti 1.46 -4.00 -2.59; Ti 4.38 1.32 2.06; Ti -4.38 1.32 2.06; Ti -1.47 0.07 -4.83; Ti 1.48 0.07 -4.83; Ti 0.00 -2.38 -4.47; Ti 4.39 -1.48 2.09; Ti -4.40 -1.48 2.09; Ti -4.41 -1.16 -2.26; Ti 4.41 -1.16 -2.26; Ti 2.93 0.06 4.20; Ti -2.93 0.06 4.20; Ti 0.00 -2.74 4.51; Ti 1.46 2.57 4.52; Ti -1.47 2.57 4.52; Ti -1.46 2.90 -4.50; Ti 1.46 2.90 -4.50; Ti 5.87 0.02 -0.03; Ti -5.87 0.02 -0.03; Ti -2.92 -2.40 -4.50; Ti 2.93 -2.40 -4.50; Ti 2.95 -2.73 4.50; Ti -2.95 -2.73 4.50; Ti -4.40 0.06 -4.84; Ti 4.40 0.06 -4.84; Ti 1.47 -1.16 6.42; Ti -1.47 -1.16 6.42; Ti 0.00 1.32 6.76; Ti 0.00 1.65 -6.74; Ti 0.00 -5.21 -4.81; Ti 0.00 -1.17 -7.06; Ti 5.86 0.06 4.18; Ti -5.86 0.06 4.18; Ti 2.93 1.32 6.75; Ti -2.93 1.32 6.75; Ti -2.94 1.67 -6.73; Ti 2.94 1.67 -6.73; Ti 0.00 4.14 6.42; Ti -2.93 -1.15 -7.06; Ti 2.94 -1.15 -7.06; Ti -1.47 -3.63 -6.73; Ti 1.47 -3.63 -6.73; Ti 4.40 -1.15 6.42; Ti -4.40 -1.15 6.42; Ti 1.47 -3.98 6.74; Ti -1.47 -3.98 6.74; Ti -1.46 4.13 -7.06; Ti 1.46 4.13 -7.06; Ti 0.00 -2.39 8.65; Ti -1.46 0.42 -8.97; Ti 1.47 0.42 -8.97; Ti -1.47 0.08 8.99; Ti 1.47 0.08 8.99; Ti 1.47 2.90 8.65; Ti -1.47 2.90 8.65; Ti 2.94 -2.39 8.65; Ti -2.94 -2.39 8.65; Ti -1.47 -2.36 -9.29; Ti 1.47 -2.36 -9.29; Ti 0.00 2.92 -9.29; Ti -4.40 0.41 -8.97; Ti 4.41 0.41 -8.97; Ti -4.40 0.08 8.99; Ti 4.40 0.08 8.99; Ti -2.93 2.92 -9.29; Ti 2.94 2.92 -9.29; Ti 0.00 -4.87 -8.97; Ti 0.00 -5.21 8.99; Ti 0.00 1.66 10.89; Ti 0.00 -1.16 11.22; Ti -2.94 1.66 10.89; Ti 2.94 1.66 10.89; Ti 0.00 -0.85 -11.39; Ti -1.47 -3.63 10.89; Ti 1.47 -3.63 10.89; Ti -1.47 1.64 -11.39; Ti 1.47 1.64 -11.39; Ti -2.93 -1.16 11.22; Ti 2.94 -1.15 11.22; Ti -2.93 -0.85 -11.39; Ti 2.94 -0.85 -11.39; Ti 0.00 -3.65 -11.39; Ti -1.47 4.13 11.22; Ti 1.47 4.13 11.22; Ti -4.40 1.64 -11.39; Ti 4.41 1.64 -11.39; Ti -5.87 -0.85 -11.39; Ti 5.87 -0.85 -11.39; Ti -1.47 0.42 13.13; Ti 1.47 0.42 13.13; Ti -1.47 -2.36 13.45; Ti 1.47 -2.36 13.45; Ti 0.00 2.92 13.45; Ti -4.40 0.42 13.13; Ti 4.40 0.42 13.13; Ti 0.00 -4.87 13.13; Ti -2.93 2.93 13.45; Ti 2.94 2.93 13.45"}, "run_times": ["relaxations with the learned potential PET-MAD, which propose the guest's sites, 3 runs (96 to 120 atoms): 128 to 191 s each on 16 vCPUs (AMD EPYC).", "r²SCAN relaxation, 10 runs (96 to 120 atoms): 111 to 381 s each on 8 vCPUs (AMD EPYC).", "r²SCAN single point, with a search for lower electronic states, in the DFT code, 2 runs (96 atoms): 746 to 1,236 s each on 8 vCPUs (AMD EPYC).", "PBEsol stresses of the perfect crystal, for its lattice, in the DFT code (2 atoms): 13 s on 16 vCPUs (AMD EPYC).", "PBEsol single point, with a search for lower electronic states, in the DFT code, 2 runs (96 atoms): 437 to 483 s each on 8 vCPUs (AMD EPYC).", "RPBE stresses of the perfect crystal, for its lattice, in the DFT code (2 atoms): 15 s on 16 vCPUs (AMD EPYC).", "RPBE single point, with a search for lower electronic states, in the DFT code, 2 runs (96 atoms): 410 to 412 s each on 8 vCPUs (AMD EPYC).", "r²SCAN single point, with a search for lower electronic states, in the DFT code, 3 runs (120 atoms): 45 to 62 s each on one H100.", "r²SCAN single point, with a search for lower electronic states, in the DFT code, 4 runs (120 atoms): 51 to 144 s each on one H200.", "PBEsol single point, with a search for lower electronic states, in the DFT code, 4 runs (120 atoms): 20 to 31 s each on one H200.", "RPBE single point, with a search for lower electronic states, in the DFT code, 2 runs (120 atoms): 24 to 39 s each on one H100.", "RPBE single point, with a search for lower electronic states, in the DFT code, 2 runs (120 atoms): 26 to 32 s each on one H200.", "r²SCAN relaxation, in which at least one calculation stopped for want of memory, 2 runs: 885 to 915 s each on 8 vCPUs (AMD EPYC).", "r²SCAN relaxation, 2 runs (120 atoms): 33 to 42 s each on one H100.", "r²SCAN relaxation, 3 runs (120 to 121 atoms): 36 to 45 s each on one H200."]}